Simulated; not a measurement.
{"series": "The 180° wall on (010), with the tetragonal pattern reversed and the polar layers in register, which is locally Pbca, moving so that the threefold oxygens pass through the cations' plane, into the next tetrahedron along c, in ZrO₂, on its own relaxed lattice, with a defect at (0.25, 0.75, 0.25) of the non-polar parent's cell, in a supercell of 168 sites", "what_changes": "the defect", "about": "These values are gathered from the members' own records, and the series may have further members that aren't given here. A pair of members is compared in the methods that have both. The methods disagree on it if two put it in opposite orders, each by more than any stated margin, and it's otherwise too close to tell if one is within that margin. Signs are counted likewise. A percentage is null where the mean size is within the margin. Agreement between methods doesn't show that they're right.", "quantities": [{"quantity": "the defect's binding energy to the wall, in eV", "methods_and_checks": ["Plane-wave PAW DFT at 0 K in the DFT code. The structures are r²SCAN+rVV10's, and the other methods are single points on those, scaled to their own lattices. No measured binding energy was found. In cells of 1.5 to 2.25 times the area, those of 54 cases in wurtzites changed on average by 7% of their mean size (one more took another form), three in PbTiO₃ by 27% and nine in HfO₂ by 23%."], "members": [{"member": "N in place of O, with a charge of −1", "r²SCAN+rVV10": 0.05, "r²SCAN": 0.058, "PBEsol": 0.05, "LDA": 0.043, "HSE06": 0.064}, {"member": "a proton bound to O, with a charge of +1", "r²SCAN+rVV10": 0.017, "r²SCAN": 0.02, "PBEsol": 0.018, "LDA": 0.015, "HSE06": 0.021}, {"member": "a vacancy of O, neutral", "r²SCAN+rVV10": 0.015, "r²SCAN": 0.015, "PBEsol": 0.019, "LDA": 0.021, "HSE06": 0.012}, {"member": "a vacancy of O, with a charge of +2", "r²SCAN+rVV10": -0.004, "r²SCAN": -0.002, "PBEsol": -0.001, "LDA": -0.006, "HSE06": -0.002}], "agreement": {"margin": 0.02, "all methods": {"on_each_member's_sign": {"agree": 1, "disagree": 0, "too_close_to_tell": 3}, "on_each_pair's_order": {"agree": 3, "disagree": 0, "too_close_to_tell": 3}}, "r²SCAN against r²SCAN+rVV10": {"on_each_member's_sign": {"agree": 1, "disagree": 0, "too_close_to_tell": 3}, "on_each_pair's_order": {"agree": 4, "disagree": 0, "too_close_to_tell": 2}, "mean_difference": 0.00325, "mean_absolute_difference_as_percent_of_the_mean_size": 15.1, "mean_absolute_difference_in_changes_between_members_as_percent_of_their_mean_size": 15.2}, "PBEsol against r²SCAN+rVV10": {"on_each_member's_sign": {"agree": 1, "disagree": 0, "too_close_to_tell": 3}, "on_each_pair's_order": {"agree": 3, "disagree": 0, "too_close_to_tell": 3}, "mean_difference": 0.002, "mean_absolute_difference_as_percent_of_the_mean_size": 9.3, "mean_absolute_difference_in_changes_between_members_as_percent_of_their_mean_size": 8.5}, "LDA against r²SCAN+rVV10": {"on_each_member's_sign": {"agree": 1, "disagree": 0, "too_close_to_tell": 3}, "on_each_pair's_order": {"agree": 4, "disagree": 0, "too_close_to_tell": 2}, "mean_difference": -0.00125, "mean_absolute_difference_as_percent_of_the_mean_size": 19.8, "mean_absolute_difference_in_changes_between_members_as_percent_of_their_mean_size": 23.8}, "HSE06 against r²SCAN+rVV10": {"on_each_member's_sign": {"agree": 1, "disagree": 0, "too_close_to_tell": 3}, "on_each_pair's_order": {"agree": 4, "disagree": 0, "too_close_to_tell": 2}, "mean_difference": 0.00425, "mean_absolute_difference_as_percent_of_the_mean_size": 26.7, "mean_absolute_difference_in_changes_between_members_as_percent_of_their_mean_size": 32.3}}}, {"quantity": "the barrier of the step through the defect, as the mean of its two directions, less the clean wall's, in eV", "methods_and_checks": ["Plane-wave PAW DFT at 0 K in the DFT code. The structures are r²SCAN+rVV10's, and the other methods are single points on those, scaled to their own lattices. These barriers are for a periodic cell, and none has been checked against a measurement. In AlN eight defects' effects on one changed by 100% of their mean size, on average, in a cell of twice the area."], "members": [{"member": "N in place of O, with a charge of −1", "note": "Switching carries the defect along, and a wall that leaves it behind wasn't calculated.", "r²SCAN+rVV10": -0.017, "r²SCAN": -0.006, "PBEsol": -0.011, "LDA": -0.025, "HSE06": -0.003}, {"member": "a proton bound to O, with a charge of +1", "note": "Switching carries the defect along, and a wall that leaves it behind wasn't calculated.", "r²SCAN+rVV10": 0.02, "r²SCAN": 0.019, "PBEsol": 0.018, "LDA": 0.015, "HSE06": 0.013}, {"member": "a vacancy of O, neutral", "note": "Switching carries the defect along, and a wall that leaves it behind wasn't calculated.", "r²SCAN+rVV10": -0.064, "r²SCAN": -0.06, "PBEsol": -0.057, "LDA": -0.072, "HSE06": -0.068}, {"member": "a vacancy of O, with a charge of +2", "note": "Switching carries the defect along, and a wall that leaves it behind wasn't calculated.", "r²SCAN+rVV10": 0.277, "r²SCAN": 0.281, "PBEsol": 0.259, "LDA": 0.257, "HSE06": 0.291}], "agreement": {"margin": 0.02, "all methods": {"on_each_member's_sign": {"agree": 2, "disagree": 0, "too_close_to_tell": 2}, "on_each_pair's_order": {"agree": 5, "disagree": 0, "too_close_to_tell": 1}}, "r²SCAN against r²SCAN+rVV10": {"on_each_member's_sign": {"agree": 2, "disagree": 0, "too_close_to_tell": 2}, "on_each_pair's_order": {"agree": 6, "disagree": 0}, "mean_difference": 0.0045, "mean_absolute_difference_as_percent_of_the_mean_size": 5.3, "mean_absolute_difference_in_changes_between_members_as_percent_of_their_mean_size": 3.4}, "PBEsol against r²SCAN+rVV10": {"on_each_member's_sign": {"agree": 2, "disagree": 0, "too_close_to_tell": 2}, "on_each_pair's_order": {"agree": 6, "disagree": 0}, "mean_difference": -0.00175, "mean_absolute_difference_as_percent_of_the_mean_size": 8.7, "mean_absolute_difference_in_changes_between_members_as_percent_of_their_mean_size": 7.8}, "LDA against r²SCAN+rVV10": {"on_each_member's_sign": {"agree": 2, "disagree": 0, "too_close_to_tell": 2}, "on_each_pair's_order": {"agree": 6, "disagree": 0}, "mean_difference": -0.0103, "mean_absolute_difference_as_percent_of_the_mean_size": 10.8, "mean_absolute_difference_in_changes_between_members_as_percent_of_their_mean_size": 4.2}, "HSE06 against r²SCAN+rVV10": {"on_each_member's_sign": {"agree": 2, "disagree": 0, "too_close_to_tell": 2}, "on_each_pair's_order": {"agree": 5, "disagree": 0, "too_close_to_tell": 1}, "mean_difference": 0.00425, "mean_absolute_difference_as_percent_of_the_mean_size": 10.3, "mean_absolute_difference_in_changes_between_members_as_percent_of_their_mean_size": 7.6}}}, {"quantity": "the highest climb to pass the defect, in the harder direction, less the clean wall's barrier, in eV", "methods_and_checks": ["Plane-wave PAW DFT at 0 K in the DFT code. The structures are r²SCAN+rVV10's, and the other methods are single points on those, scaled to their own lattices. These barriers are for a periodic cell, and none has been checked against a measurement. In AlN eight defects' effects on one changed by 100% of their mean size, on average, in a cell of twice the area."], "members": [{"member": "N in place of O, with a charge of −1", "note": "Switching carries the defect along, and a wall that leaves it behind wasn't calculated.", "r²SCAN+rVV10": 0.063, "r²SCAN": 0.074, "PBEsol": 0.065, "LDA": 0.057, "HSE06": 0.085}, {"member": "a proton bound to O, with a charge of +1", "note": "Switching carries the defect along, and a wall that leaves it behind wasn't calculated.", "r²SCAN+rVV10": 0.089, "r²SCAN": 0.098, "PBEsol": 0.089, "LDA": 0.081, "HSE06": 0.102}, {"member": "a vacancy of O, neutral", "note": "Switching carries the defect along, and a wall that leaves it behind wasn't calculated.", "r²SCAN+rVV10": 0.063, "r²SCAN": 0.058, "PBEsol": 0.057, "LDA": 0.063, "HSE06": 0.05}, {"member": "a vacancy of O, with a charge of +2", "note": "Switching carries the defect along, and a wall that leaves it behind wasn't calculated.", "r²SCAN+rVV10": 0.403, "r²SCAN": 0.394, "PBEsol": 0.358, "LDA": 0.382, "HSE06": 0.405}], "agreement": {"margin": 0.02, "all methods": {"on_each_member's_sign": {"agree": 4, "disagree": 0}, "on_each_pair's_order": {"agree": 3, "disagree": 0, "too_close_to_tell": 3}}, "r²SCAN against r²SCAN+rVV10": {"on_each_member's_sign": {"agree": 4, "disagree": 0}, "on_each_pair's_order": {"agree": 5, "disagree": 0, "too_close_to_tell": 1}, "mean_difference": 0.0015, "mean_absolute_difference_as_percent_of_the_mean_size": 5.5, "mean_absolute_difference_in_changes_between_members_as_percent_of_their_mean_size": 7.1}, "PBEsol against r²SCAN+rVV10": {"on_each_member's_sign": {"agree": 4, "disagree": 0}, "on_each_pair's_order": {"agree": 5, "disagree": 0, "too_close_to_tell": 1}, "mean_difference": -0.0123, "mean_absolute_difference_as_percent_of_the_mean_size": 8.6, "mean_absolute_difference_in_changes_between_members_as_percent_of_their_mean_size": 14.1}, "LDA against r²SCAN+rVV10": {"on_each_member's_sign": {"agree": 4, "disagree": 0}, "on_each_pair's_order": {"agree": 4, "disagree": 0, "too_close_to_tell": 2}, "mean_difference": -0.00875, "mean_absolute_difference_as_percent_of_the_mean_size": 5.7, "mean_absolute_difference_in_changes_between_members_as_percent_of_their_mean_size": 6.2}, "HSE06 against r²SCAN+rVV10": {"on_each_member's_sign": {"agree": 4, "disagree": 0}, "on_each_pair's_order": {"agree": 4, "disagree": 0, "too_close_to_tell": 2}, "mean_difference": 0.006, "mean_absolute_difference_as_percent_of_the_mean_size": 8.1, "mean_absolute_difference_in_changes_between_members_as_percent_of_their_mean_size": 11.1}}}]}